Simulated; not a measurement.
{"formula": "Ba5Pd2AlO11", "space_group": "Pnma", "property": "magnetic ground state among collinear orders", "method": {"name": "r²SCAN", "program": "dft", "known_error": "On oxides and halides that come out as metals without a U in our tests, it told rightly whether a magnet has a net moment or is an antiferromagnet in 25 of 44, and gave moments to 32 of 38 that have no magnetic order. Its competing phases and elements may have used any of our builds. Put on one zero, their energies agreed within 0.13 meV per atom in nine of ten, but about one magnetic run in fifty ended in another state."}, "notes": ["The moments are spins alone, and a site's is that within a sphere whose radius is about 0.4 of its atom's shortest bond.", "A label such as Pd1 counts that element's sites, in the structure's order.", "Without a U, r²SCAN can turn an insulating oxide or halide with moments into a metal.", "r²SCAN can give a metal moments that are too large, or that the real one lacks, and can choose the wrong order."], "caution": "Some of these results are doubtful; see the notes after them.", "structure": {"cell": {"a": 18.768, "b": 5.758, "c": 11.108}, "sites": [["Ba", "4c", 0.0284, 0.25, 0.1038], ["Ba", "4c", 0.0683, 0.25, 0.4743], ["Ba", "4c", 0.2474, 0.25, 0.8792], ["Ba", "4c", 0.3259, 0.25, 0.5536], ["Ba", "4c", 0.3627, 0.25, 0.1956], ["Pd", "4c", 0.0672, 0.25, 0.7948], ["Pd", "4c", 0.4339, 0.25, 0.7971], ["Al", "4c", 0.1897, 0.25, 0.2453], ["O", "4c", 0.1514, 0.25, 0.6896], ["O", "4c", 0.2299, 0.25, 0.1041], ["O", "4c", 0.2505, 0.25, 0.3625], ["O", "4c", 0.4084, 0.25, 0.9686], ["O", "4c", 0.4702, 0.25, 0.6234], ["O", "8d", 0.0127, 0.0218, 0.6831], ["O", "8d", 0.1022, 0.0131, 0.9033], ["O", "8d", 0.1373, 0.5016, 0.2573]], "relaxed_in": "r²SCAN", "starting_structure": "a guess, made by putting other elements into another crystal's structure, and relaxing or resizing it with learned potentials"}, "values": {"magnetic_order": "ferromagnetic", "kind_of_order_is_decided_in_this_method": false, "net_moment_μB_per_formula_unit": 1.0, "magnetisation_T": 0.039, "site_moments_μB": {"Pd1": 0.2, "Pd2": 0.06, "O1": 0.15, "O4": 0.08, "O5": 0.06, "O7": 0.13}, "spin_polarisation_at_fermi_level_percent": -98, "whole_band_gap_of_the_insulating_spin_eV": 2.16, "list_of_orders": [{"order": "parallel spins", "energy_meV_per_magnetic_atom": 0}, {"order": "spins opposed in none of the Pd1–Pd1 pairs at 5.76 Å, none at 5.95 Å and all at 9.29 Å", "energy_meV_per_magnetic_atom": 1.7}, {"order": "spins opposed in none of the Pd1–Pd1 pairs at 5.76 Å, all at 5.95 Å and half at 9.29 Å", "energy_meV_per_magnetic_atom": 14.2}, {"order": "spins opposed in none of the Pd1–Pd1 pairs at 5.76 Å, all at 5.95 Å and all at 9.29 Å", "energy_meV_per_magnetic_atom": 16.9}, {"order": "spins opposed in all of the Pd1–Pd1 pairs at 5.76 Å, half at 5.95 Å and half at 9.29 Å", "energy_meV_per_magnetic_atom": 23}]}, "ground_state": {"method": "r²SCAN", "program": "dft", "energy_above_hull_meV_per_atom": 15}, "notes_on_the_results": {"notes": ["By their coarse meshes of k-points, the list's energies can be several meV off.", "The polarisation is averaged over about 0.1 eV, and is negative since it favours the minority spin.", "The magnetic order is undecided, since the lowest states are too close to rank with confidence. One of them has opposed spins and no net moment, and the values are for another.", "This is the lowest state found from 11 collinear starts. The list's distances and energies, per magnetic atom, are from rougher runs with fewer k-points, on the structure relaxed from parallel spins. With the full k-points, and relaxed only where that promised a gain, the best other state lies 1.8 meV per magnetic atom higher. The list leaves out further states, from +17.6 up. The atoms that count as magnetic here are half of the Pd.", "The ground state's Fermi level lies about 0.1 eV below a gap of about 1.9 eV, with 4 holes between them for every 76 atoms. It is a half-metal, with its gap in the majority spin."]}}